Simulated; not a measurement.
{"series": "Single impacts of Xe on bare Pt(111), at 45° from the normal, aimed at point 13 of an evenly scattered sequence", "what_changes": "the impact's energy", "about": "These values are gathered from the members' own records, and the series may have further members that aren't given here. A pair of members is compared in the methods that have both. The methods disagree on it if two put it in opposite orders, each by more than any stated margin, and it's otherwise too close to tell if one is within that margin. Signs are counted likewise. A percentage is null where the mean size is within the margin. Agreement between methods doesn't show that they're right.", "quantities": [{"quantity": "the share of its energy that the projectile takes away, in %", "methods_and_checks": ["Each value is from one trajectory of a neutral atom into a slab at rest, by Born–Oppenheimer dynamics in VASP in the functional that is named. In r²SCAN this method passed our check against measured scattering and trapping of noble gases on Pt and W, which doesn't test damage or sputtering. The periodic cells are small, which can change what leaves and the damage. Such cells were tested against much larger ones with Ar, on a learned potential. Where either cell lost an atom off its top, both lost as many in about 70%. The counts of broken bonds differed by 28% of their mean. Bonds are judged by distance."], "members": [{"member": "4 eV", "note": "In r²SCAN: The Xe is reflected, and keeps 2.49 eV (62.2% of its energy). Nothing else leaves within 497 fs. No bond is left broken or new. Its own record lists a doubt.", "r²SCAN": 62.2}, {"member": "6.8 eV", "note": "In r²SCAN: The Xe is reflected, and keeps 4.12 eV (60.6% of its energy). Nothing else leaves within 411 fs. No bond is left broken or new.", "r²SCAN": 60.6}, {"member": "14.3 eV", "note": "In r²SCAN: The Xe is reflected, and keeps 7.52 eV (52.6% of its energy). Nothing else leaves within 338 fs. No bond is left broken or new.", "r²SCAN": 52.6}]}, {"quantity": "the projectile's greatest depth beneath the host's highest atom, in Å", "methods_and_checks": ["Each value is from one trajectory of a neutral atom into a slab at rest, by Born–Oppenheimer dynamics in VASP in the functional that is named. In r²SCAN this method passed our check against measured scattering and trapping of noble gases on Pt and W, which doesn't test damage or sputtering."], "members": [{"member": "4 eV", "note": "Its own record lists a doubt.", "r²SCAN": -2.08}, {"member": "6.8 eV", "r²SCAN": -1.87}, {"member": "14.3 eV", "r²SCAN": -1.58}]}, {"quantity": "the greatest kinetic energy of any of the slab's atoms, in eV", "methods_and_checks": ["Each value is from one trajectory of a neutral atom into a slab at rest, by Born–Oppenheimer dynamics in VASP in the functional that is named. In r²SCAN this method passed our check against measured scattering and trapping of noble gases on Pt and W, which doesn't test damage or sputtering."], "members": [{"member": "4 eV", "note": "Its own record lists a doubt.", "r²SCAN": 0.35}, {"member": "6.8 eV", "r²SCAN": 0.67}, {"member": "14.3 eV", "r²SCAN": 3.36}]}, {"quantity": "the potential energy at the step with the greatest force on the projectile, in eV", "methods_and_checks": ["Single points in VASP on structures from one r²SCAN trajectory for each member, counted from the slab at rest and the projectile far away. All the methods share those structures, and what an impact leaves is partly chance, so their agreement doesn't make a jump between members a trend. No such energy has been checked against a measurement."], "members": [{"member": "4 eV", "note": "Its own record lists a doubt.", "r²SCAN": 1.14, "r²SCAN+rVV10": 0.84, "PBEsol": 0.76, "RPBE": 1.81}, {"member": "6.8 eV", "r²SCAN": 1.71, "r²SCAN+rVV10": 1.39, "PBEsol": 1.24, "RPBE": 2.42}, {"member": "14.3 eV", "r²SCAN": 5.11, "r²SCAN+rVV10": 4.75, "PBEsol": 4.35, "RPBE": 6.17}], "agreement": {"margin": 0.2, "all methods": {"on_each_member's_sign": {"agree": 3, "disagree": 0}, "on_each_pair's_order": {"agree": 3, "disagree": 0}}, "r²SCAN+rVV10 against r²SCAN": {"on_each_member's_sign": {"agree": 3, "disagree": 0}, "on_each_pair's_order": {"agree": 3, "disagree": 0}, "mean_difference": -0.327, "mean_absolute_difference_as_percent_of_the_mean_size": 12.3, "mean_absolute_difference_in_changes_between_members_as_percent_of_their_mean_size": 1.5}, "PBEsol against r²SCAN": {"on_each_member's_sign": {"agree": 3, "disagree": 0}, "on_each_pair's_order": {"agree": 3, "disagree": 0}, "mean_difference": -0.537, "mean_absolute_difference_as_percent_of_the_mean_size": 20.2, "mean_absolute_difference_in_changes_between_members_as_percent_of_their_mean_size": 9.6}, "RPBE against r²SCAN": {"on_each_member's_sign": {"agree": 3, "disagree": 0}, "on_each_pair's_order": {"agree": 3, "disagree": 0}, "mean_difference": 0.813, "mean_absolute_difference_as_percent_of_the_mean_size": 30.7, "mean_absolute_difference_in_changes_between_members_as_percent_of_their_mean_size": 9.8}}}]}